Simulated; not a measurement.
{"film": "amorphous In–Zn oxide (In:Zn = 2:1)", "defect": "one added F", "series": "Added F atoms in amorphous In–Zn oxide (In:Zn = 2:1), from site to site", "method": "Plane-wave PAW DFT in our DFT code, at the one k-point (¼, ¼, ¼) and at the film's own fixed lattice. r²SCAN found the structures, with the middle of a smooth cutoff at 330 eV in the searches and then at 540 eV. HSE06, DD-PBE0 and HISS are single points at those structures, at 510 eV. DD-PBE0 has 1/ε∞ = 0.246 of exact exchange, by the film's calculated ε∞, and HISS is a double range-separated hybrid. An even number of electrons was relaxed without spin, and then tested for a lower magnetic state in r²SCAN, but not in the hybrids. \"HSE06, relaxed\" is no single point, but has each structure converged again in HSE06. At each charge DFT relaxed starting structures about the site. Where a first round of those gave a form of the wanted sort, with an even number of electrons, a learned potential proposed more. The lowest form of that sort was taken, which needn't be the lowest in the cell. Where hops were searched, it then settled, step by step, into any lower minimum that it reaches with its charge kept, either over less than 0.2 eV or, if that minimum is no hop away, by a way no higher than its lowest hop. The film wasn't annealed about it. Only the ion F⁻ was searched, between the film's atoms or in the place of an O that it pushes out. The first starts lay within about 3.5 Å of the chosen O, and were followed wherever they relaxed to. A hop moves the defect by over 1.5 Å, or changes which anions are bonded to each other. It keeps its charge all the way, and in r²SCAN has a barrier back of at least 0.15 eV. Ways on which the charge leaves for a band weren't aimed at, and don't count. A move of under 2.5 Å counts only if the ion both loses a metal and gains one. Changing places with an O was hardly searched. A hop may only cross the void that it's in, and leaving that can take several times as much, so the lowest doesn't show how mobile it is. A hop's barrier is r²SCAN's highest saddle over the start, with no zero-point energy or correction for images. Where it has several, those within 0.1 eV of that one were tested too, and some lower ones, as where its prefactor is large. Its rate adds the waiting time over any of them that lengthens the wait by a quarter or more in some method. An untested one may still be the slowest. A rate is along that one way, and counts no time in any minimum but the start. A hop's end may fall further. A single hop may be undone, so these aren't the activation energies of diffusion. Climbing-image nudged elastic bands (NEBs) ran towards the likeliest neighbouring minima. A saddle was sought at each hump, and any that converged was relaxed down both sides, until saddles, or NEBs with no hump, joined the two ends, or a few rounds had run. The lowest hops found are given, with each sort of end in turn. Rates are from harmonic transition-state theory with quantum modes and no thermal expansion, times Skodje and Truhlar's tunnelling factor for a parabolic barrier. A prefactor is one saddle's rate divided by exp(−barrier/kT), so it includes the zero-point energy, which the barrier leaves out. Every method's rate has r²SCAN's prefactor, in which any other mode within 15 cm⁻¹ of zero counts as 15. The modes are the whole cell's, at the lower cutoff. Structures and charges are r²SCAN's. A way that was still unjoined after a few rounds of NEBs was dropped, unless those put it under every joined hop, in which case more were run. In, Ga and Zn count as bonded to O, F or N within 2.65, 2.35 and 2.5 Å, and to Cl within 0.35 more. Two anions are bonded within 2.1 Å, or 2.3 with Cl. A metal's count of O leaves out an added O₂. Its bond to O is broken or made if it passes that length by 0.15 Å on both sides.", "film's_making": "The film is modelled by 8 cubic, periodic and stoichiometric cells of 168 atoms, with no surface and no hydrogen of their own. A learned potential cooled each from a melt, at 30 K/ps from 1,900 to 700 K, at no pressure. Most compositions were cooled more slowly, but those like this one then tend to crystallise. r²SCAN relaxed the cells to zero pressure, though a cube keeps a shear stress of about 1 GPa, and aged them: it put a vacancy (neutral, and +2) or a proton at each O, or a hydride beside each metal atom, relaxed, undid that and relaxed again, and kept any form that was over 0.04 eV lower with no O–O or metal–metal bond. A wider search can still find lower ones. A sputtered or ALD film isn't made so, and its structure may differ.", "known_errors": "At 14 sites of seven such defects in two compositions, r²SCAN's search was repeated with about twice the starts and paths. Two, of F and Cl in an O's place, found lower starts and hadn't ended. Of the others' 14 lowest barriers, eight stayed within 0.05 eV, and six fell, by 3 to 23%, so a lower hop is often missed. Converged again in cells four times as large, in r²SCAN at the lower cutoff, 13 barriers moved by 0.06 eV (root mean square; 4% of their mean), and one of them by about 20%. Another, which moves 26 atoms, didn't converge there. At the same structures, 94 r²SCAN barriers, none of them O₂'s, differed in VASP by 0.05 eV (root mean square; 4% of their mean), and the oxide ion's by 9%. Against the RPA at the same structures, 131 barriers of F, Cl, N₂ and the oxide ion differed by 8% in r²SCAN, 4% in HSE06, 5% in DD-PBE0 and 14% in HISS (root mean squares, over their mean of 1.3 eV). These defects' prefactors weren't tested, and nor was the harmonic approximation.", "lab_check": "We know of no measured barrier or rate that is surely this defect's, so these values are unchecked.", "cell": {"atoms": "In48 Zn24 O96", "side_Å": 13.05, "film's_density_g/cm³": 6.48}, "site": "cell 1, site 95, an O that was chosen at random, apart from its cell's others", "charges": [{"charge": "−1", "start": {"it_is": "a fluoride ion", "its_anions": [{"atom": "F", "its_metals_(and_how_many_O_each_has)": "In at 2.13 Å (4 O), In at 2.23 Å (6 O), In at 2.44 Å (4 O)", "Bader_charge_e": -0.8}]}, "search": "21 relaxations at neighbouring places, 19 NEBs and 20 saddles, some of which may be the same", "hops": [{"hop": "F moves to another place", "its_move_Å": 3.55, "its_metals": {"kept": "In", "lost": "In2", "gained": "Zn2"}, "saddles_on_the_way": 2, "film's_change": {"furthest_move": "F by 3.55 Å", "move_over_0.5_Å": "1 F and 2 O", "bonds_broken": "2 Zn–O"}, "saddle": {"its_unstable_mode_moves_most": "F", "its_anions": [{"atom": "F", "its_metals_(and_how_many_O_each_has)": "Zn at 2.13 Å (4 O), In at 2.13 Å (4 O), Zn at 2.31 Å (4 O)", "Bader_charge_e": -0.81}], "atoms_within_3.5_Å_of_the_moving_F_xyz": "F 0.00 0.00 0.00; Zn -0.34 1.33 1.63; In 2.12 -0.09 0.26; Zn -0.61 -1.01 -1.98; O 1.42 -0.76 -1.82; O -2.03 0.14 1.38; O 1.39 0.71 2.18; O -0.84 2.66 0.06; In -2.46 1.38 -0.45; O -2.07 -1.97 -0.79; In -1.96 -1.93 1.34; O -1.96 0.41 -2.43; In 1.79 1.21 -2.60; O -0.32 -3.16 1.37", "imaginary_wavenumber_cm⁻¹": 65}, "end": {"it_is": "a fluoride ion", "its_anions": [{"atom": "F", "its_metals_(and_how_many_O_each_has)": "Zn at 1.99 Å (4 O), Zn at 2.21 Å (4 O), In at 2.31 Å (4 O)", "Bader_charge_e": -0.8}]}, "end_over_the_start_eV": {"r²SCAN": 0.13, "HSE06": 0.1, "DD-PBE0": 0.1, "HISS": 0.06, "HSE06, relaxed": 0.08}, "barrier_eV": {"r²SCAN": 0.67, "HSE06": 0.64, "DD-PBE0": 0.65, "HISS": 0.69, "HSE06, relaxed": 0.65}, "barrier's_range_across_methods": {"eV": 0.04, "percent_of_their_mean": 7}, "zero-point_change_eV": 0.0, "other_saddles_that_slow_it": [{"over_r²SCAN's_highest_eV": {"r²SCAN": -0.01, "HSE06": 0.0, "DD-PBE0": 0.0, "HISS": -0.06}, "imaginary_wavenumber_cm⁻¹": 41, "zero-point_change_eV": 0.02, "prefactor_THz": {"100 °C": 0.17, "250 °C": 0.19, "400 °C": 0.2}}], "rates": {"100 °C": {"prefactor_THz": 1.8, "log10_of_the_rate_per_second": {"r²SCAN": 2.2, "HSE06": 2.5, "DD-PBE0": 2.4, "HISS": 2.6, "HSE06, relaxed": 2.4}, "range_in_decades": 0.3}, "250 °C": {"prefactor_THz": 1.8, "log10_of_the_rate_per_second": {"r²SCAN": 4.8, "HSE06": 5.0, "DD-PBE0": 5.0, "HISS": 5.1, "HSE06, relaxed": 4.9}, "range_in_decades": 0.3}, "400 °C": {"prefactor_THz": 1.8, "log10_of_the_rate_per_second": {"r²SCAN": 6.3, "HSE06": 6.4, "DD-PBE0": 6.4, "HISS": 6.5, "HSE06, relaxed": 6.4}, "range_in_decades": 0.2}}, "notes": ["Its rates count the other saddle given too, while the barrier and the prefactor beside them are those of r²SCAN's highest alone. A height over it is from single points at both saddles, as the search left them, with spin tested only at a narrow gap. Relaxed HSE06 takes HSE06's."]}, {"hop": "F moves to another place", "its_move_Å": 3.1, "its_metals": {"kept": "In", "lost": "In2", "gained": "In2"}, "saddles_on_the_way": 1, "film's_change": {"furthest_move": "F by 3.10 Å", "move_over_0.5_Å": "1 F and 3 O", "bonds_broken": "2 In–O and 1 Zn–O", "bonds_made": "1 In–O"}, "saddle": {"its_unstable_mode_moves_most": "F", "its_anions": [{"atom": "F", "its_metals_(and_how_many_O_each_has)": "In at 2.10 Å (4 O), In at 2.13 Å (4 O)", "Bader_charge_e": -0.81}], "atoms_within_3.5_Å_of_the_moving_F_xyz": "F 0.00 0.00 0.00; In 0.15 -1.52 -1.44; In 0.49 1.67 1.24; O -1.20 2.15 -0.13; O 1.10 -2.15 0.51; Zn -2.26 0.72 -0.93; O 1.63 0.13 2.17; O -1.81 -0.97 -1.84; In 0.20 -1.51 2.41; O 3.06 -0.12 -0.75; O -1.89 -1.50 2.20; O 1.64 2.89 0.08; In -0.01 2.98 -1.61; In 3.01 -1.26 1.00", "imaginary_wavenumber_cm⁻¹": 109}, "end": {"it_is": "a fluoride ion", "its_anions": [{"atom": "F", "its_metals_(and_how_many_O_each_has)": "In at 2.10 Å (5 O), In at 2.29 Å (4 O), In at 2.64 Å (5 O)", "Bader_charge_e": -0.81}]}, "end_over_the_start_eV": {"r²SCAN": 0.46, "HSE06": 0.37, "DD-PBE0": 0.38, "HISS": 0.3, "HSE06, relaxed": 0.37}, "barrier_eV": {"r²SCAN": 0.82, "HSE06": 0.71, "DD-PBE0": 0.72, "HISS": 0.66, "HSE06, relaxed": 0.7}, "barrier's_range_across_methods": {"eV": 0.16, "percent_of_their_mean": 22}, "zero-point_change_eV": 0.04, "rates": {"100 °C": {"prefactor_THz": 0.035, "log10_of_the_rate_per_second": {"r²SCAN": -0.5, "HSE06": 0.9, "DD-PBE0": 0.9, "HISS": 1.7, "HSE06, relaxed": 1.0}, "range_in_decades": 2.2}, "250 °C": {"prefactor_THz": 0.041, "log10_of_the_rate_per_second": {"r²SCAN": 2.7, "HSE06": 3.8, "DD-PBE0": 3.7, "HISS": 4.3, "HSE06, relaxed": 3.8}, "range_in_decades": 1.6}, "400 °C": {"prefactor_THz": 0.043, "log10_of_the_rate_per_second": {"r²SCAN": 4.5, "HSE06": 5.3, "DD-PBE0": 5.3, "HISS": 5.7, "HSE06, relaxed": 5.4}, "range_in_decades": 1.2}}}], "barriers_of_the_other_hops_that_were_found,_in_r²SCAN_at_the_lower_cutoff_eV": [1.51, 1.61, 2.13, 2.45]}], "note_on_the_runs": "A run of rough relaxations has up to four, with the time of all and the steps of the longest.", "run_times": ["rough r²SCAN relaxations of a search, in our DFT code, 6 runs (169 atoms): 133 to 737 s each on 4 vCPUs (AMD EPYC).", "rough r²SCAN bands, with their saddles and descents, in our DFT code, 19 runs (169 atoms): 178 to 2,426 s each on 4 vCPUs (AMD EPYC, Intel Xeon).", "r²SCAN saddle search and single point, in our DFT code, 2 runs (169 atoms): 295 to 324 s each on 8 vCPUs (Intel Xeon).", "single points in HSE06, DD-PBE0, HISS, with the search for lower states, in our DFT code, 4 runs (169 atoms): 726 to 1,006 s each on 16 vCPUs (AMD EPYC, Intel Xeon).", "HSE06 saddle search and single point, in our DFT code, 2 runs (169 atoms): 922 to 1,267 s each on 16 vCPUs (AMD EPYC, Intel Xeon).", "r²SCAN relaxation and single point, in our DFT code, 2 runs (169 atoms): 254 to 669 s each on 8 vCPUs (AMD EPYC, Intel Xeon).", "HSE06 relaxation and single point, in our DFT code, 2 runs (169 atoms): 375 to 393 s each on 16 vCPUs (AMD EPYC).", "the whole cell's rough r²SCAN force constants, by finite differences, in our DFT code, 4 runs (169 atoms): 191 to 232 s each on one H100.", "single points in r²SCAN, HSE06, DD-PBE0, HISS, with the search for lower states, in our DFT code, 2 runs (169 atoms): 40 to 41 s each on one H100."]}